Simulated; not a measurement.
{"material": "Pmn2₁ Cu₂HgSiSe₄(010) on Cmcm BaZnOS(001)", "family": "junctions of semiconductors and insulators", "design": {"substrate": "BaZnOS", "film": "Cu2HgSiSe4", "fit": 1}, "method": "One abrupt interface between two stoichiometric slabs in vacuum, at 0 K, with the film strained to the substrate. Indices are on the axes of each space group's standard setting. Each crystal was relaxed beforehand in r²SCAN+rVV10 in VASP. The learned potential PET-MAD ranked its faces and endings, and with D3 chose the arrangement, and but for magnetic metals and some other magnets set the film's thinning and inner displacements and each slab's far face, which DFT holds as they are. r²SCAN+rVV10 in our DFT code (PAW, 480 eV, dipole correction) relaxed up to 6 Å on each side of the interface, and the same atoms of each slab alone, for up to three pairs of endings. The values are those of the pair with the highest work of separation less the cost of its two cuts, which is the potential's less what the bare slabs gain in DFT. Band edges are those of the unstrained bulk crystals in HSE06, plus any spin–orbit shift from r²SCAN in VASP, lined up by the atoms' potentials in each slab's middle, and followed to the interface along any field there.", "check_against_measurements": {"summary": "The valence offsets were compared with published measurements on 103 pairs, whatever face was measured, and the conduction offsets on 40, many of them derived from measured gaps. They were 0.91 and 0.93 eV off (root mean square). Half of the valence offsets were within 0.38 eV, but 19 missed by over 1 eV, and the worst by 3.9 eV. Sorted afterwards, those with a face that is said to be made neutral by a partly filled plane, or with a warning of a field, did no better than predicting no change, and those with a gap of over 6 eV were about 1.2 eV off. The work and the dipole are unchecked. About a fifth of the library was added after this comparison: most of its magnets, ordered alloys and semimetals, every crystal of over 24 atoms, and those with Pr, Nd or a noble gas.", "properties": {"valence offset": {"bar": "missed, with a mean error in a change of 0.92 eV, against a bar of 0.35 and 1.76 for predicting no change", "least_change_taken_as_resolved": "0.95 eV"}, "conduction offset": {"bar": "missed, with a mean error in a change of 0.70 eV, against a bar of 0.35 and 1.42 for predicting no change", "least_change_taken_as_resolved": "0.95 eV"}}}, "known_limit": "Our DFT code often warns that a k-mesh, which is shifted off Γ, lacks the crystal's symmetry. For 107 bulk crystals with that warning, the HSE06 gaps were within 0.1 eV of VASP's. Its effect on the slabs is untested.", "warnings": ["Spin–orbit coupling may close or invert Cu₂HgSiSe₄'s gap, which these edges don't allow for, so they may be out by a few tenths of an eV.", "Nothing tests how far the two crystals would react in time, or whether this interface could be grown. Other faces, endings or oxygen contents can give very different values."], "caution": "Some of these results are doubtful; see the notes after them.", "substrate": {"formula": "BaZnOS", "space_group": "Cmcm", "lattice_lengths_A": [3.932, 12.838, 6.094], "face": "(001)", "cells_in_the_ending": 2, "outer_planes_before_relaxing": "BaZnS, O₂ at 1.5 Å", "on_the_relaxed_bare_face": "each element's outermost atom lies at a depth of 0.0 Å for S, 0.6 Å for Ba, 0.6 Å for Zn and 1.7 Å for O", "hse06_gap_eV": 3.38, "r2scan_rvv10_gap_without_spin_orbit_coupling_eV": 2.62, "spin_orbit_coupling_included": true, "bare_ionisation_energy_eV": 4.81, "bare_electron_affinity_eV": 1.43}, "film": {"formula": "Cu2HgSiSe4", "space_group": "Pmn2_1", "lattice_lengths_A": [8.003, 6.772, 6.574], "face": "(010)", "cells_in_the_ending": 1, "outer_planes_before_relaxing": "Cu₂Se₂, SiSe at 1.0 Å, HgSe at 1.3 Å", "on_the_relaxed_bare_face": "each element's outermost atom lies at a depth of 0.0 Å for Se, 0.9 Å for Cu, 1.2 Å for Si and 1.4 Å for Hg", "note": "The lattice lengths are the unstrained crystal's, and the bare levels the strained film's.", "hse06_gap_eV": 1.04, "r2scan_rvv10_gap_without_spin_orbit_coupling_eV": 0.31, "spin_orbit_coupling_included": true, "bare_ionisation_energy_eV": 5.51, "bare_electron_affinity_eV": 4.47}, "fit": "2 cells of Cu₂HgSiSe₄(010) on 4 of BaZnOS(001), with [100] along [100], in 101.0 Å² and 224 atoms; the film is strained by −1.7% and −2.4% in the plane and +2.2% along its normal", "values": {"valence_offset_eV": -0.05, "conduction_offset_eV": -2.39, "work_of_separation_J_per_m2": 0.49, "shortest_distance_across_A": 2.26, "interface_dipole_eV": 0.65, "alignment": "between types I and II, as the two valence edges are nearly level"}, "standard_errors": {}, "definitions": {"valence_offset_eV": "The film's valence edge less the substrate's.", "conduction_offset_eV": "The film's conduction edge less the substrate's.", "work_of_separation_J_per_m2": "The energy to part the interface into two relaxed slabs, with the film still strained.", "shortest_distance_across_A": "The shortest distance between an atom of the substrate and one of the film.", "interface_dipole_eV": "How far joining raises the film's levels against the substrate's, from where a common vacuum level puts them."}, "search": ["the learned potential PET-MAD, with D3's dispersion, relaxed 32 placings, and has a work of separation of 0.55 J/m² for this one", "BaZnOS(001) is made neutral by a partly filled outer plane, and ends, before relaxing and in 2 cells of its face, in BaZnS, O₂ at 1.5 Å", "Cu₂HgSiSe₄ ends, before relaxing and in one cell of its face, in Cu₂Se₂, SiSe at 1.0 Å, HgSe at 1.3 Å"], "other_endings": [], "bonding": "shortest distance across 2.26 Å (Cu–S, the film's atom first); contacts within 1.17 times their covalent radii and 0.7 Å of both atoms' shortest: Cu–S 2.0 per nm² at 2.26 Å, Se–Ba 4.0 per nm² at 3.37–3.51 Å", "structure": {"cell_A": [[7.864, 0.0, 0.0], [0.0, 12.838, 0.0], [0.0, 0.0, 60.48]], "symbols": "Ba Zn S O O Ba Zn S Ba Zn S O O Ba Zn S Ba Zn S O O Ba Zn S Ba Zn S O O Ba Zn S Ba Zn S O O Ba Zn S Ba Zn S O O Ba Zn S Ba Zn S O O Ba Zn S Ba Zn S O O Ba Zn S Ba Zn S O O Ba Zn S Ba Zn S O O Ba Zn S Ba Zn S O O Ba Zn S Ba Zn S O O Ba Zn S Se Se Cu Cu Se Si Hg Se Se Hg Si Se Cu Cu Se Se Se Se Cu Cu Se Si Hg Se Se Hg Si Se Cu Cu Se Se Se Se Cu Cu Se Si Hg Se Se Hg Si Se Cu Cu Se Se Se Se Cu Cu Se Si Hg Se Se Hg Si Se Cu Cu Se Se Se Se Cu Cu Se Si Hg Se Se Hg Si Se Cu Cu Se Se Se Se Cu Cu Se Si Hg Se Se Hg Si Se Cu Cu Se Se Se Se Cu Cu Se Si Hg Se Se Hg Si Se Cu Cu Se Se Se Se Cu Cu Se Si Hg Se Se Hg Si Se Cu Cu Se Se", "substrate_atoms": 96, "positions_from_the_learned_potential_A": [[7.86, 7.71, 7.54], [3.93, 11.32, 7.52], [1.96, 10.24, 6.95], [7.86, 12.43, 9.0], [1.96, 6.51, 8.67], [1.97, 11.47, 10.36], [1.96, 7.62, 10.3], [7.86, 8.87, 10.33], [3.94, 4.92, 10.29], [0.0, 1.18, 10.14], [1.97, 2.44, 10.17], [7.86, 0.07, 11.88], [1.96, 6.35, 11.78], [0.0, 7.79, 13.34], [3.93, 11.57, 13.34], [1.97, 10.35, 13.34], [1.97, 1.37, 13.34], [1.97, 5.16, 13.34], [3.93, 3.94, 13.34], [0.0, 0.0, 14.86], [1.97, 6.42, 14.86], [1.97, 11.47, 16.39], [1.97, 7.68, 16.39], [0.0, 8.9, 16.39], [3.93, 5.05, 16.39], [0.0, 1.26, 16.39], [1.97, 2.48, 16.39], [0.0, 0.0, 17.91], [1.97, 6.42, 17.91], [0.0, 7.79, 19.43], [3.93, 11.57, 19.43], [1.97, 10.35, 19.43], [1.97, 1.37, 19.43], [1.97, 5.16, 19.43], [3.93, 3.94, 19.43], [7.86, 12.82, 20.94], [1.97, 6.49, 20.9], [1.97, 11.36, 22.49], [1.97, 7.6, 22.64], [0.01, 8.85, 22.59], [3.94, 5.04, 22.41], [0.0, 1.21, 22.46], [1.97, 2.46, 22.45], [7.86, 12.83, 23.99], [1.97, 6.01, 23.78], [1.98, 1.14, 25.25], [1.97, 4.99, 25.32], [3.96, 3.82, 25.77], [3.93, 7.71, 7.54], [7.86, 11.32, 7.52], [5.89, 10.24, 6.95], [3.93, 12.43, 9.0], [5.89, 6.51, 8.67], [5.9, 11.47, 10.36], [5.9, 7.62, 10.3], [3.93, 8.87, 10.33], [0.0, 4.92, 10.29], [3.93, 1.18, 10.14], [5.9, 2.44, 10.17], [3.93, 0.07, 11.88], [5.89, 6.35, 11.78], [3.93, 7.79, 13.34], [7.86, 11.57, 13.34], [5.9, 10.35, 13.34], [5.9, 1.37, 13.34], [5.9, 5.16, 13.34], [0.0, 3.94, 13.34], [3.93, 0.0, 14.86], [5.9, 6.42, 14.86], [5.9, 11.47, 16.39], [5.9, 7.68, 16.39], [3.93, 8.9, 16.39], [7.86, 5.05, 16.39], [3.93, 1.26, 16.39], [5.9, 2.48, 16.39], [3.93, 0.0, 17.91], [5.9, 6.42, 17.91], [3.93, 7.79, 19.43], [7.86, 11.57, 19.43], [5.9, 10.35, 19.43], [5.9, 1.37, 19.43], [5.9, 5.16, 19.43], [0.0, 3.94, 19.43], [3.93, 12.82, 20.94], [5.9, 6.49, 20.89], [5.9, 11.37, 22.49], [5.9, 7.61, 22.63], [3.93, 8.85, 22.59], [0.01, 5.03, 22.41], [3.94, 1.21, 22.46], [5.9, 2.46, 22.48], [3.96, 12.83, 23.99], [5.9, 6.03, 23.78], [5.91, 1.1, 25.3], [5.9, 4.96, 25.28], [7.85, 3.82, 25.77], [4.16, 10.24, 53.53], [7.7, 10.23, 53.53], [3.97, 12.34, 52.59], [0.0, 12.34, 52.59], [5.92, 0.78, 52.67], [5.93, 9.47, 52.32], [2.0, 3.23, 52.12], [1.99, 0.51, 51.91], [5.93, 10.0, 50.07], [5.92, 12.67, 50.13], [1.99, 12.66, 49.74], [2.0, 10.39, 49.58], [4.0, 9.42, 48.78], [7.86, 9.42, 48.78], [3.78, 0.64, 48.62], [0.2, 0.64, 48.63], [4.14, 10.27, 46.53], [7.71, 10.27, 46.53], [3.92, 12.63, 46.37], [0.07, 12.63, 46.37], [5.92, 0.76, 45.56], [5.93, 9.45, 45.36], [1.99, 3.03, 45.15], [1.99, 0.39, 45.1], [5.93, 10.01, 43.13], [5.92, 12.66, 43.09], [1.99, 12.66, 42.87], [1.99, 10.39, 42.68], [4.0, 9.42, 41.86], [7.86, 9.42, 41.86], [3.78, 0.64, 41.7], [0.2, 0.64, 41.71], [4.14, 10.27, 39.61], [7.71, 10.27, 39.61], [3.92, 12.63, 39.45], [0.07, 12.63, 39.45], [5.92, 0.76, 38.64], [5.93, 9.45, 38.44], [1.99, 3.03, 38.23], [1.99, 0.39, 38.18], [5.93, 10.01, 36.21], [5.92, 12.66, 36.17], [1.99, 12.66, 35.95], [1.99, 10.39, 35.76], [4.0, 9.42, 34.94], [7.86, 9.42, 34.94], [3.78, 0.64, 34.78], [0.2, 0.64, 34.79], [4.14, 10.27, 32.69], [7.71, 10.27, 32.69], [3.92, 12.62, 32.56], [0.08, 12.62, 32.56], [5.93, 0.82, 31.85], [5.93, 9.4, 31.6], [2.0, 3.01, 31.36], [2.0, 0.35, 31.3], [5.92, 10.02, 29.38], [5.91, 12.63, 29.49], [1.99, 12.68, 29.07], [1.98, 10.47, 28.5], [3.86, 9.13, 28.75], [0.11, 9.14, 28.74], [3.83, 0.68, 28.01], [0.14, 0.68, 28.02], [4.16, 3.82, 53.53], [7.7, 3.82, 53.53], [3.97, 5.93, 52.59], [0.0, 5.93, 52.59], [5.92, 7.2, 52.67], [5.93, 3.05, 52.32], [2.0, 9.65, 52.12], [1.99, 6.92, 51.91], [5.93, 3.59, 50.07], [5.92, 6.25, 50.13], [1.99, 6.24, 49.74], [2.0, 3.97, 49.58], [4.0, 3.0, 48.78], [7.86, 3.0, 48.78], [3.78, 7.06, 48.62], [0.2, 7.06, 48.63], [4.14, 3.85, 46.53], [7.71, 3.85, 46.53], [3.92, 6.21, 46.37], [0.07, 6.21, 46.37], [5.92, 7.18, 45.56], [5.93, 3.04, 45.36], [1.99, 9.45, 45.15], [1.99, 6.81, 45.1], [5.93, 3.6, 43.13], [5.92, 6.24, 43.09], [1.99, 6.24, 42.87], [1.99, 3.97, 42.68], [4.0, 3.0, 41.86], [7.86, 3.0, 41.86], [3.78, 7.06, 41.7], [0.2, 7.06, 41.71], [4.14, 3.85, 39.61], [7.71, 3.85, 39.61], [3.92, 6.21, 39.45], [0.07, 6.21, 39.45], [5.92, 7.18, 38.64], [5.93, 3.04, 38.44], [1.99, 9.45, 38.23], [1.99, 6.81, 38.18], [5.93, 3.6, 36.21], [5.92, 6.24, 36.17], [1.99, 6.24, 35.95], [1.99, 3.97, 35.76], [4.0, 3.0, 34.94], [7.86, 3.0, 34.94], [3.78, 7.06, 34.78], [0.2, 7.06, 34.79], [4.14, 3.85, 32.69], [7.71, 3.85, 32.69], [3.9, 6.21, 32.52], [0.1, 6.22, 32.53], [5.93, 7.14, 31.7], [5.93, 3.08, 31.5], [1.99, 9.47, 31.15], [1.99, 6.83, 31.23], [5.91, 3.6, 29.27], [5.92, 6.26, 29.16], [1.99, 6.23, 29.01], [1.98, 3.96, 28.93], [3.96, 3.1, 27.9], [7.86, 3.1, 27.9], [3.76, 7.02, 27.79], [0.23, 7.02, 27.79]], "relaxed_positions_A": [[7.86, 7.71, 7.54], [3.93, 11.32, 7.52], [1.96, 10.24, 6.95], [7.86, 12.43, 9.0], [1.96, 6.51, 8.67], [1.97, 11.47, 10.36], [1.96, 7.62, 10.3], [7.86, 8.87, 10.33], [3.94, 4.92, 10.29], [0.0, 1.18, 10.14], [1.97, 2.44, 10.17], [7.86, 0.07, 11.88], [1.96, 6.35, 11.78], [0.0, 7.79, 13.34], [3.93, 11.57, 13.34], [1.97, 10.35, 13.34], [1.97, 1.37, 13.34], [1.97, 5.16, 13.34], [3.93, 3.94, 13.34], [0.0, 0.0, 14.86], [1.97, 6.42, 14.86], [1.97, 11.47, 16.39], [1.97, 7.68, 16.39], [0.0, 8.9, 16.39], [3.93, 5.05, 16.39], [0.0, 1.26, 16.39], [1.97, 2.48, 16.39], [0.0, 0.0, 17.91], [1.97, 6.42, 17.91], [0.0, 7.79, 19.43], [3.93, 11.57, 19.43], [1.97, 10.35, 19.43], [1.97, 1.37, 19.43], [1.97, 5.16, 19.43], [3.93, 3.94, 19.43], [7.86, 12.79, 20.96], [1.97, 6.48, 20.9], [1.97, 11.35, 22.46], [1.97, 7.59, 22.64], [0.0, 8.83, 22.64], [3.93, 5.04, 22.38], [-0.0, 1.21, 22.46], [1.97, 2.46, 22.46], [7.85, 12.84, 24.01], [1.97, 5.99, 23.78], [1.97, 1.12, 25.23], [1.97, 4.93, 25.27], [3.96, 3.81, 25.81], [3.93, 7.71, 7.54], [7.86, 11.32, 7.52], [5.89, 10.24, 6.95], [3.93, 12.43, 9.0], [5.89, 6.51, 8.67], [5.9, 11.47, 10.36], [5.9, 7.62, 10.3], [3.93, 8.87, 10.33], [0.0, 4.92, 10.29], [3.93, 1.18, 10.14], [5.9, 2.44, 10.17], [3.93, 0.07, 11.88], [5.89, 6.35, 11.78], [3.93, 7.79, 13.34], [7.86, 11.57, 13.34], [5.9, 10.35, 13.34], [5.9, 1.37, 13.34], [5.9, 5.16, 13.34], [0.0, 3.94, 13.34], [3.93, 0.0, 14.86], [5.9, 6.42, 14.86], [5.9, 11.47, 16.39], [5.9, 7.68, 16.39], [3.93, 8.9, 16.39], [7.86, 5.05, 16.39], [3.93, 1.26, 16.39], [5.9, 2.48, 16.39], [3.93, 0.0, 17.91], [5.9, 6.42, 17.91], [3.93, 7.79, 19.43], [7.86, 11.57, 19.43], [5.9, 10.35, 19.43], [5.9, 1.37, 19.43], [5.9, 5.16, 19.43], [0.0, 3.94, 19.43], [3.94, 12.79, 20.96], [5.9, 6.49, 20.9], [5.9, 11.35, 22.46], [5.9, 7.6, 22.63], [3.93, 8.83, 22.64], [0.0, 5.04, 22.38], [3.94, 1.21, 22.46], [5.9, 2.46, 22.49], [3.95, 12.84, 24.01], [5.9, 6.01, 23.77], [5.91, 1.08, 25.28], [5.9, 4.91, 25.23], [7.85, 3.81, 25.81], [4.15, 10.24, 53.58], [7.7, 10.23, 53.58], [3.96, 12.34, 52.63], [-0.0, 12.34, 52.64], [5.91, 0.78, 52.72], [5.92, 9.47, 52.37], [2.0, 3.23, 52.16], [1.98, 0.51, 51.96], [5.92, 10.0, 50.12], [5.91, 12.67, 50.18], [1.98, 12.66, 49.79], [1.99, 10.38, 49.63], [3.99, 9.42, 48.83], [7.85, 9.42, 48.83], [3.77, 0.64, 48.67], [0.19, 0.64, 48.68], [4.13, 10.27, 46.57], [7.71, 10.27, 46.58], [3.91, 12.63, 46.41], [0.06, 12.62, 46.42], [5.92, 0.76, 45.61], [5.92, 9.45, 45.41], [1.99, 3.03, 45.2], [1.98, 0.39, 45.15], [5.92, 10.01, 43.18], [5.91, 12.66, 43.13], [1.99, 12.66, 42.92], [1.99, 10.39, 42.72], [3.99, 9.42, 41.91], [7.85, 9.42, 41.91], [3.77, 0.64, 41.75], [0.19, 0.64, 41.76], [4.13, 10.27, 39.66], [7.71, 10.27, 39.66], [3.91, 12.63, 39.49], [0.06, 12.62, 39.5], [5.92, 0.76, 38.69], [5.92, 9.45, 38.49], [1.99, 3.03, 38.28], [1.98, 0.39, 38.23], [5.92, 10.01, 36.26], [5.91, 12.66, 36.21], [1.99, 12.66, 36.0], [1.99, 10.39, 35.81], [3.99, 9.42, 34.99], [7.85, 9.42, 34.99], [3.77, 0.64, 34.83], [0.19, 0.64, 34.84], [4.13, 10.27, 32.74], [7.71, 10.27, 32.74], [3.92, 12.62, 32.59], [0.06, 12.62, 32.6], [5.92, 0.81, 31.87], [5.92, 9.41, 31.62], [1.99, 3.03, 31.41], [1.99, 0.37, 31.36], [5.92, 10.06, 29.42], [5.91, 12.69, 29.47], [1.98, 12.69, 29.14], [1.99, 10.45, 28.64], [3.88, 9.14, 28.77], [0.09, 9.14, 28.77], [3.8, 0.67, 28.04], [0.16, 0.67, 28.04], [4.15, 3.82, 53.58], [7.7, 3.81, 53.58], [3.96, 5.92, 52.63], [-0.0, 5.93, 52.64], [5.91, 7.2, 52.72], [5.92, 3.05, 52.37], [2.0, 9.65, 52.16], [1.98, 6.92, 51.96], [5.92, 3.59, 50.12], [5.91, 6.25, 50.18], [1.98, 6.24, 49.79], [1.99, 3.97, 49.63], [3.99, 3.0, 48.83], [7.85, 3.0, 48.83], [3.77, 7.06, 48.67], [0.19, 7.06, 48.68], [4.13, 3.85, 46.57], [7.71, 3.85, 46.58], [3.91, 6.21, 46.41], [0.06, 6.21, 46.42], [5.92, 7.18, 45.61], [5.92, 3.03, 45.41], [1.99, 9.45, 45.2], [1.98, 6.8, 45.15], [5.92, 3.6, 43.18], [5.91, 6.24, 43.13], [1.99, 6.24, 42.92], [1.99, 3.97, 42.72], [3.99, 3.0, 41.91], [7.85, 3.0, 41.91], [3.77, 7.06, 41.75], [0.19, 7.06, 41.76], [4.13, 3.85, 39.66], [7.71, 3.85, 39.66], [3.91, 6.21, 39.49], [0.06, 6.21, 39.5], [5.92, 7.18, 38.69], [5.92, 3.03, 38.49], [1.99, 9.45, 38.28], [1.98, 6.8, 38.23], [5.92, 3.6, 36.26], [5.91, 6.24, 36.21], [1.99, 6.24, 36.0], [1.99, 3.97, 35.81], [3.99, 3.0, 34.99], [7.85, 3.0, 34.99], [3.77, 7.06, 34.83], [0.19, 7.06, 34.84], [4.13, 3.85, 32.74], [7.71, 3.85, 32.74], [3.91, 6.21, 32.57], [0.07, 6.21, 32.57], [5.92, 7.14, 31.71], [5.92, 3.08, 31.53], [1.99, 9.48, 31.24], [1.99, 6.83, 31.3], [5.91, 3.59, 29.3], [5.92, 6.26, 29.15], [1.99, 6.25, 29.07], [1.98, 3.97, 28.98], [3.95, 3.1, 27.95], [7.87, 3.1, 27.95], [3.74, 7.03, 27.83], [0.23, 7.03, 27.83]], "largest_force_eV_per_A": 0.043}, "notes_on_the_results": {"warnings": ["BaZnOS's bare levels, and so the dipole, are those of its partly filled plane, and may be far from a real surface's. So may the line-up, where the crystals hardly bond."]}, "run_times": ["structure search with the learned potential PET-MAD and D3 (224 atoms): 474 s on 16 vCPUs (AMD EPYC).", "r²SCAN+rVV10 potentials and edges of a bulk crystal in our DFT code, 2 runs (8 to 16 atoms): 7 to 11 s each on 16 vCPUs (AMD EPYC, Intel Xeon).", "HSE06 band edges of a bulk crystal in our DFT code, 2 runs (8 to 16 atoms): 10 to 12 s each on 16 vCPUs (AMD EPYC).", "r²SCAN+rVV10 relaxation of a slab in our DFT code, 3 runs (96 to 224 atoms): 97 to 1,939 s each on 16 vCPUs (Intel Xeon).", "r²SCAN+rVV10 single point of a slab in our DFT code (224 atoms): 469 s on 60 vCPUs (Intel Xeon).", "r²SCAN+rVV10 single point of a slab in our DFT code, 2 runs (96 to 128 atoms): 163 to 425 s each on 16 vCPUs (Intel Xeon)."]}